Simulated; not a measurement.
{"material": "Fm-3m VN(100) on P-3m1 La₂O₃(0001)", "family": "metals on semiconductors and insulators", "design": {"substrate": "La2O3", "film": "VN", "fit": 1}, "method": "One abrupt interface between two stoichiometric slabs in vacuum, at 0 K, with the film strained to the substrate. Indices are on the axes of each space group's standard setting. Each crystal was relaxed beforehand in r²SCAN+rVV10 in VASP. The learned potential PET-MAD ranked its faces and endings, and with D3 chose the arrangement, and but for magnetic metals and some other magnets set the film's thinning and inner displacements and each slab's far face, which DFT holds as they are. r²SCAN+rVV10 in our DFT code (PAW, 480 eV, dipole correction) relaxed up to 6 Å on each side of the interface, and the same atoms of each slab alone, for up to three pairs of endings. The values are those of the pair with the highest work of separation less the cost of its two cuts, which is the potential's less what the bare slabs gain in DFT. Band edges are those of the unstrained bulk crystals in HSE06, plus any spin–orbit shift from r²SCAN in VASP, lined up by the atoms' potentials in each slab's middle, and followed to the interface along any field there.", "check_against_measurements": {"summary": "The barriers were compared with published measurements on 249 pairs, whatever face was measured and with a pair's two barriers related by its measured gap, and were 0.45 eV off for electrons and 0.53 for holes (root mean square), with the largest misses on wide gaps. Their differences between two substrates under one metal beat predicting none, though for electrons only narrowly without the gaps of over 5 eV, but those between two metals on one substrate didn't: they were 0.44 eV off against 0.38, though 70% of those measured at 0.2 eV or more had the right sign. The works were compared with those of 62 pairs, mostly from liquid drops on ceramics or glass and then raised by 28% (the median by which the solid metals' calculated surface energies exceed their liquids' measured surface tensions), and were 0.76 J/m² too high on average, most of all on nitrides, SiC and diamond, and their differences were worse than predicting none (1.04 against 0.54 J/m²). The dipole is unchecked. Where two metals' barriers were calculated to differ by 0.65 eV or more, the measured difference was typically a third of that, so a ranking of metals is the calculation's, and may not hold in real contacts. The 25 electron barriers that were calculated at 0.6 eV or less, with 1.5 eV or more for holes, were 0.5 eV too low on average. About a fifth of the library was added after this comparison: most of its magnets, ordered alloys and semimetals, every crystal of over 24 atoms, and those with Pr, Nd or a noble gas. Eleven electron barriers with those metals, seven of them Cr's, were then 0.77 eV off, or 0.43 without Cr on BN, which was 2.2 eV too low. Three more were stopped unfinished.", "properties": {"electron barrier": {"bar": "missed, with an error in a change of substrate of 0.63 eV, against a bar of 0.40 and 1.31 for predicting no change", "least_change_taken_as_resolved": "0.65 eV"}, "hole barrier": {"bar": "missed, with an error in a change of substrate of 0.80 eV, against a bar of 0.40 and 1.71 for predicting no change", "least_change_taken_as_resolved": "0.8 eV"}}, "failed": {"a barrier's change between two metals on one substrate": "an error of 0.44 eV, against a bar of 0.40 and 0.38 for predicting no change", "work of separation": "an error in a change of 1.04 J/m², against a bar of 0.45 and 0.54 for predicting no change"}}, "known_limit": "Against measurements of liquid metals on crystals with a gap, this method's works of separation did worse than predicting no change. They are those of ideal, clean faces, and can be many times the measured ones, above all on diamond, SiC and nitrides.", "warnings": ["VN is taken to have no magnetic order, and so has no spin here, whether or not r²SCAN would give it a moment.", "Nothing tests how far the two crystals would react in time, or whether this interface could be grown. Other faces, endings or oxygen contents can give very different values."], "substrate": {"formula": "La2O3", "space_group": "P-3m1", "lattice_lengths_A": [3.924, 3.924, 6.077], "face": "(0001)", "cells_in_the_ending": 1, "outer_planes_before_relaxing": "O, La at 0.7 Å, O at 2.1 Å", "on_the_relaxed_bare_face": "each element's outermost atom lies at a depth of 0.0 Å for O and 0.6 Å for La", "hse06_gap_eV": 5.27, "r2scan_rvv10_gap_without_spin_orbit_coupling_eV": 4.18, "spin_orbit_coupling_included": true, "bare_ionisation_energy_eV": 6.37, "bare_electron_affinity_eV": 1.09}, "film": {"formula": "VN", "space_group": "Fm-3m", "lattice_lengths_A": [4.099, 4.099, 4.099], "face": "(100)", "cells_in_the_ending": 1, "outer_planes_before_relaxing": "VN, VN at 2.0 Å", "on_the_relaxed_bare_face": "each element's outermost atom lies at a depth of 0.0 Å for N and 0.4 Å for V", "note": "The lattice lengths are the unstrained crystal's, and the bare levels the strained film's.", "bare_work_function_eV": 3.74}, "fit": "5 cells of VN(100) on 3 of La₂O₃(0001), with [001] along [11-20], in 40.0 Å² and 105 atoms; the film is strained by −0.5% and −4.3% in the plane and +1.7% along its normal", "values": {"electron_barrier_eV": 2.11, "hole_barrier_eV": 3.16, "work_of_separation_J_per_m2": 1.03, "shortest_distance_across_A": 2.06, "interface_dipole_eV": 0.53}, "standard_errors": {}, "definitions": {"electron_barrier_eV": "The substrate's conduction edge less the Fermi level.", "hole_barrier_eV": "The Fermi level less the substrate's valence edge.", "work_of_separation_J_per_m2": "The energy to part the interface into two relaxed slabs, with the film still strained.", "shortest_distance_across_A": "The shortest distance between an atom of the substrate and one of the film.", "interface_dipole_eV": "How far joining raises the film's levels against the substrate's, from where a common vacuum level puts them."}, "search": ["the learned potential PET-MAD, with D3's dispersion, relaxed 32 placings, and has a work of separation of 1.19 J/m² for this one", "La₂O₃ ends, before relaxing and in one cell of its face, in O, La at 0.7 Å, O at 2.1 Å", "VN ends, before relaxing and in one cell of its face, in VN, VN at 2.0 Å"], "other_endings": [], "bonding": "shortest distance across 2.06 Å (V–O, the film's atom first); contacts within 1.17 times their covalent radii and 0.7 Å of both atoms' shortest: V–O 5.0 per nm² at 2.06–2.07 Å, N–La 5.0 per nm² at 2.79–2.80 Å, V–La 5.0 per nm² at 3.29–3.45 Å", "structure": {"cell_A": [[3.924, 0.0, 0.0], [-1.962, 10.195, 0.0], [0.0, 0.0, 43.2]], "symbols": "O La O La O O La O La O O La O La O O La O La O O La O La O O La O La O O La O La O O La O La O O La O La O V N V N V N V N V N V N V N V N V N V N V N V N V N V N V N V N V N V N V N V N V N V N V N V N V N V N V N V N V N V N", "substrate_atoms": 45, "positions_from_the_learned_potential_A": [[-0.0, 2.26, 6.96], [1.96, 1.13, 7.59], [0.0, 0.01, 9.12], [-0.0, 2.26, 10.62], [1.96, 1.13, 11.29], [-0.0, 2.27, 13.05], [1.96, 1.13, 13.71], [0.0, 0.0, 15.2], [-0.0, 2.27, 16.69], [1.96, 1.13, 17.35], [0.01, 2.25, 19.11], [1.96, 1.16, 19.76], [0.2, 0.36, 21.43], [-0.01, 2.37, 22.78], [1.96, 1.45, 23.61], [1.96, 5.66, 6.96], [-0.0, 4.53, 7.59], [1.96, 3.4, 9.12], [1.96, 5.66, 10.62], [0.0, 4.53, 11.29], [1.96, 5.66, 13.05], [-0.0, 4.53, 13.71], [1.96, 3.4, 15.2], [1.96, 5.66, 16.69], [-0.0, 4.53, 17.35], [1.94, 5.7, 19.09], [-0.02, 4.54, 19.75], [1.95, 3.56, 21.36], [1.94, 5.68, 22.76], [-0.02, 4.48, 23.68], [-0.0, 9.06, 6.96], [1.96, 7.92, 7.59], [0.0, 6.8, 9.12], [-0.0, 9.06, 10.62], [1.96, 7.93, 11.29], [-0.0, 9.06, 13.05], [1.96, 7.93, 13.71], [-0.0, 6.8, 15.2], [-0.0, 9.06, 16.69], [1.96, 7.93, 17.35], [0.02, 9.03, 19.31], [1.97, 7.86, 19.9], [-0.07, 6.36, 21.32], [-0.14, 9.3, 22.9], [1.85, 8.08, 22.57], [-0.01, 9.99, 35.96], [-0.01, 7.95, 36.24], [1.95, 9.98, 34.16], [-0.01, 9.98, 34.01], [-0.01, 9.99, 31.96], [1.95, 9.99, 31.96], [3.9, 0.08, 30.04], [-0.01, 10.18, 29.86], [1.95, 0.06, 27.7], [1.95, 10.16, 27.88], [1.95, 10.11, 25.94], [-0.01, 10.01, 25.6], [1.95, 3.87, 35.96], [1.95, 1.83, 36.24], [-0.01, 3.86, 34.16], [1.95, 3.86, 34.01], [1.95, 3.87, 31.96], [-0.01, 3.87, 31.96], [-0.01, 4.0, 29.97], [1.95, 4.09, 29.85], [1.96, 4.11, 27.63], [-0.0, 3.98, 27.75], [-0.01, 4.32, 25.63], [1.96, 4.13, 25.65], [-0.01, 1.83, 35.96], [1.95, 9.99, 36.24], [1.95, 1.83, 34.16], [-0.01, 1.83, 34.01], [-0.01, 1.83, 31.96], [1.95, 1.83, 31.96], [1.97, 2.1, 30.0], [0.0, 2.01, 29.82], [-0.0, 1.94, 27.57], [1.96, 2.05, 27.75], [1.96, 1.74, 25.63], [-0.01, 1.97, 25.56], [1.95, 7.95, 35.96], [1.95, 5.91, 36.24], [-0.01, 7.94, 34.16], [1.95, 7.94, 34.01], [1.95, 7.95, 31.96], [-0.01, 7.95, 31.96], [0.0, 8.11, 30.01], [1.96, 8.19, 29.88], [1.96, 8.14, 27.77], [-0.0, 8.11, 27.92], [0.0, 8.09, 26.01], [1.96, 8.14, 25.65], [-0.01, 5.91, 35.96], [-0.01, 3.87, 36.24], [1.95, 5.9, 34.16], [-0.01, 5.9, 34.01], [-0.01, 5.91, 31.96], [1.95, 5.91, 31.96], [1.94, 6.21, 30.05], [-0.01, 6.05, 29.87], [-0.01, 5.96, 27.74], [1.95, 6.1, 27.93], [1.96, 6.19, 26.0], [-0.0, 6.21, 25.64]], "relaxed_positions_A": [[-0.0, 2.26, 6.96], [1.96, 1.13, 7.59], [0.0, 0.01, 9.12], [-0.0, 2.26, 10.62], [1.96, 1.13, 11.29], [0.0, 2.27, 13.05], [1.96, 1.13, 13.71], [0.0, 0.0, 15.2], [0.0, 2.27, 16.69], [1.96, 1.13, 17.35], [-0.0, 2.26, 19.11], [1.96, 1.16, 19.79], [-0.01, 0.33, 21.39], [0.0, 2.36, 22.79], [1.96, 1.38, 23.56], [1.96, 5.66, 6.96], [-0.0, 4.53, 7.59], [1.96, 3.4, 9.12], [1.96, 5.66, 10.62], [0.0, 4.53, 11.29], [1.96, 5.66, 13.05], [0.0, 4.53, 13.71], [1.96, 3.4, 15.2], [1.96, 5.66, 16.69], [0.0, 4.53, 17.35], [1.96, 5.69, 19.09], [0.0, 4.55, 19.76], [1.96, 3.53, 21.35], [1.96, 5.65, 22.78], [0.0, 4.51, 23.63], [-0.0, 9.06, 6.96], [1.96, 7.92, 7.59], [0.0, 6.8, 9.12], [-0.0, 9.06, 10.62], [1.96, 7.93, 11.29], [0.0, 9.06, 13.05], [1.96, 7.93, 13.71], [0.0, 6.8, 15.2], [0.0, 9.06, 16.69], [1.96, 7.93, 17.35], [-0.0, 9.04, 19.31], [1.96, 7.86, 19.91], [0.0, 6.44, 21.27], [0.0, 9.26, 22.83], [1.97, 8.03, 22.65], [-0.0, 10.07, 36.05], [0.0, 8.04, 36.33], [1.96, 10.07, 34.25], [0.0, 10.07, 34.09], [0.0, 10.07, 32.04], [1.96, 10.07, 32.04], [3.92, -0.01, 30.1], [-0.0, 10.06, 29.89], [1.96, -0.1, 27.7], [1.96, 10.12, 27.86], [1.96, 9.97, 25.93], [0.0, 9.88, 25.55], [1.96, 3.96, 36.05], [1.96, 1.92, 36.33], [0.0, 3.95, 34.25], [1.96, 3.95, 34.09], [1.96, 3.95, 32.04], [0.0, 3.95, 32.04], [0.01, 3.83, 30.09], [1.97, 3.96, 29.91], [1.96, 3.93, 27.59], [0.0, 3.87, 27.79], [-0.0, 4.2, 25.66], [1.96, 3.98, 25.62], [-0.0, 1.92, 36.05], [1.96, 10.07, 36.33], [1.96, 1.91, 34.25], [0.0, 1.91, 34.09], [0.0, 1.91, 32.04], [1.96, 1.91, 32.04], [1.96, 1.91, 30.13], [0.0, 1.91, 29.85], [-0.0, 1.93, 27.53], [1.96, 1.92, 27.72], [1.96, 1.62, 25.62], [0.0, 1.87, 25.54], [1.96, 8.03, 36.05], [1.96, 6.0, 36.33], [0.0, 8.03, 34.25], [1.96, 8.03, 34.09], [1.96, 8.03, 32.04], [0.0, 8.03, 32.04], [0.01, 7.92, 30.11], [1.97, 8.1, 29.93], [1.96, 8.12, 27.83], [0.0, 8.0, 27.94], [0.0, 7.98, 26.03], [1.96, 8.02, 25.65], [-0.0, 5.99, 36.05], [0.0, 3.96, 36.33], [1.96, 5.99, 34.25], [0.0, 5.99, 34.09], [0.0, 5.99, 32.04], [1.96, 5.99, 32.04], [1.96, 6.08, 30.1], [-0.0, 5.91, 29.91], [0.0, 5.8, 27.78], [1.96, 6.01, 27.93], [1.96, 6.09, 26.04], [0.0, 6.1, 25.7]], "largest_force_eV_per_A": 0.06}, "run_times": ["structure search with the learned potential PET-MAD and D3 (105 atoms): 181 s on 16 vCPUs (AMD EPYC).", "r²SCAN+rVV10 potentials and edges of a bulk crystal in our DFT code (5 atoms): 6 s on 16 vCPUs (AMD EPYC).", "HSE06 band edges of a bulk crystal in our DFT code (5 atoms): 7 s on 16 vCPUs (AMD EPYC).", "r²SCAN+rVV10 relaxation of a slab in our DFT code, 3 runs (45 to 105 atoms): 35 to 904 s each on 16 vCPUs (AMD EPYC).", "r²SCAN+rVV10 single point of a slab in our DFT code, 3 runs (45 to 105 atoms): 49 to 315 s each on 16 vCPUs (AMD EPYC, Intel Xeon)."]}